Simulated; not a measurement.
{"capacitor": "A film of tetragonal (P4mm) BaTiO₃ (001), 17 cation planes thick, ending in BaO, at the polar bulk's lattice, between RuO₂-ended SrRuO₃(001) electrodes", "method": "Plane-wave PAW r²SCAN+rVV10 and HSE06 in VASP, in a shorted, periodic stack, from interfaces that the learned potential PET-MAD proposed.", "no_result": "The electrons didn't reach self-consistency. ", "run_times": ["search for an interface's structure with the learned potential PET-MAD, 2 runs (35 atoms): 36 to 38 s each on 8 vCPUs (AMD EPYC).", "first relaxation of a capacitor with the learned potential PET-MAD (60 atoms): 17 s on 8 vCPUs (Intel Xeon).", "PBEsol single points of a capacitor, and of a crystal that repeats its film's middle, in Quantum ESPRESSO (60 atoms): 824 s on 32 vCPUs (AMD EPYC)."]}